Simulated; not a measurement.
{"formula": "K4B2O5", "space_group": "C2/c", "property": "orbital make-up of the electronic states", "method": {"name": "r²SCAN, with Löwdin's projections of the states", "program": "our DFT code", "known_error": "In our tests on 61 crystals, our DFT code and VASP agreed within 0.05 eV on a centre and 1 point on a share nine times in ten, but another choice of orbitals often changes a share by 10 to 60% of itself, and typically moves a centre by 0.1 eV, or by 0.3 for an early metal's d and 0.7 for a metal's p."}, "notes": ["Our DFT code projects the states on free atoms' orbitals, made orthogonal by Löwdin's method, and our own script averages over energy, so counts and shares are approximate.", "A shell's centre is the mean energy of the middle 80% of its filled states, over all its element's atoms, and its marks are the means around their 10% and 90% points. Its count includes its share of the bonds, so a formally empty shell has one too.", "What a shell has below the lowest energy that is counted, as in the 2s bands of N, O and F, is left out, so its count can be short.", "Energies are from the valence-band top, and states are counted down to −12 eV, or −17 for K 3p. A shell may have gaps between its marks, so its centre is a mean and needn't be a level. Weight in a distant band can pull a mark far out, and the centre too.", "The shares of the highest filled and the lowest empty state are means over any states that are degenerate with them. Those within 0.3 eV can differ, since a flatter band nearby can outweigh that state.", "The remaining notes are on the crystal's structure and ground state.", "The gap in r²SCAN is typically 20 to 30% too narrow, by our tests."], "caution": "Some of these results are doubtful; see the notes after them.", "structure": {"cell": {"a": 11.619, "b": 9.062, "c": 6.753, "beta": 109.5}, "sites": [["K", "8f", 0.1386, 0.1628, 0.2604], ["K", "8f", 0.1395, 0.4641, 0.917], ["B", "8f", 0.0875, 0.178, 0.6733], ["O", "4e", 0, 0.895, 0.25], ["O", "8f", 0.0511, 0.3011, 0.5519], ["O", "8f", 0.2001, 0.1159, 0.7208]], "relaxed_in": "r²SCAN", "starting_structure": "a guess, made by putting other elements into another crystal's structure, and relaxing or resizing it with learned potentials"}, "values": {"filled_shells": {"K 3p": {"electrons_per_atom": 6.0, "centre_eV": -12.45, "lower_mark_eV": -12.8, "upper_mark_eV": -12.2}, "B 2p": {"electrons_per_atom": 1.1, "centre_eV": -3.86, "lower_mark_eV": -6.5, "upper_mark_eV": -2.5}, "O 2p": {"electrons_per_atom": 5.1, "centre_eV": -2.18, "lower_mark_eV": -5.1, "upper_mark_eV": -0.3}}, "shares_within_0.3_eV_of_the_valence_band_top_percent": {"O 2p": 96, "the rest": 3}, "shares_within_0.3_eV_of_the_conduction_band_bottom_percent": {"O 2p": 2, "the rest": 98}, "shares_of_the_highest_filled_state_percent": {"O 2p": 97, "the rest": 2}, "shares_of_the_lowest_empty_state_percent": {"the rest": 99}}, "ground_state": {"method": "r²SCAN", "program": "our DFT code", "energy_above_hull_meV_per_atom": 0, "magnetic_order": "none"}, "notes_on_the_results": {"notes": ["The highest energy at which K 3p holds most of the states is −12.07 eV, and the next band begins 4.70 eV above that.", "The rest of the states lies in shells that aren't named, such as most elements' outer s, or in no orbital, as between the atoms. At the conduction-band bottom it is so large that the named shells are a poor description. Most metals' empty p shells aren't projected on, so their neighbours' counts and shares take in part of that weight."]}, "run_times": {"this_property": ["Our DFT code, r²SCAN single point with density of states (22 atoms, 4×4×4 k-mesh, 576-point k-mesh for the density of states): 31 s on 16 vCPUs (AMD EPYC)."]}}